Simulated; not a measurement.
{"material": "amorphous La₅₈Si₄₂ oxide", "family": "silicate, aluminate and oxynitride glasses", "design": {"Al": 0, "Mg": 0, "Sr": 0, "La": 58, "Y": 0, "Sc": 0, "Ta": 0, "Ti": 0, "nitrogen": 0}, "nominal_atomic_percent": {"La": 21.4, "Si": 15.5, "O": 63.1}, "method": "One small cell of this glass, which a learned potential quenched from the melt. r²SCAN in the DFT code relaxed the atoms without spin, in a cell whose volume the potential had set, and HSE06 was run on the result. A gap lies between a cell's highest filled and lowest empty levels at Γ, so tail and defect states count. The formation energy is from the elements' crystals and O₂ and N₂ molecules, with no correction. The quench is many orders of magnitude faster than any real melt's, and the glass has no hydrogen or pores, so a deposited film may be denser or lighter. This composition may crystallise or unmix when it is really melted.", "check_against_measurements": "None of these values has been checked against measurements.", "atoms_in_the_cell": {"La": 18, "O": 53, "Si": 13}, "shows_crystalline_order": false, "formation_energy_ev_per_atom": -3.417, "r2scan_gap_ev": 4.705, "hse06_gap_ev": 5.825, "relaxation": {"converged": true, "steps": 12, "energy_change_ev": -0.236, "largest_force_left_ev_per_angstrom": 0.055}, "structure_from_the_learned_potential": {"cubic_cell_side_angstrom": 10.781, "positions_angstrom": {"La": [[6.022, 0.264, 8.448], [1.238, 3.402, 0.674], [8.599, 8.311, 5.821], [1.656, 7.17, 1.454], [9.958, 4.925, 4.433], [9.076, 1.241, 5.635], [3.718, 5.704, 9.617], [3.79, 4.595, 3.202], [4.793, 8.654, 3.479], [6.496, 4.277, 6.757], [0.398, 7.689, 8.568], [10.054, 3.845, 8.226], [1.976, 7.575, 5.358], [2.622, 10.035, 9.995], [2.409, 0.348, 6.277], [7.347, 7.316, 9.294], [7.236, 2.748, 2.594], [8.739, 9.531, 2.225]], "O": [[6.415, 9.784, 2.035], [3.578, 0.244, 2.448], [9.224, 7.465, 0.382], [6.98, 1.134, 4.204], [10.513, 1.519, 7.828], [2.845, 5.147, 1.038], [2.176, 5.87, 7.612], [0.135, 10.09, 9.419], [4.293, 9.372, 8.274], [0.935, 0.967, 2.588], [2.168, 9.792, 4.139], [4.563, 0.566, 5.371], [1.426, 3.456, 3.207], [9.949, 2.661, 10.494], [4.81, 3.611, 8.485], [6.581, 8.906, 7.278], [7.778, 4.587, 8.817], [2.187, 7.668, 10.035], [9.213, 10.056, 4.309], [4.365, 8.707, 0.786], [8.493, 1.015, 1.33], [7.257, 2.735, 10.652], [8.695, 3.6, 6.267], [5.46, 6.25, 3.452], [6.571, 1.717, 6.679], [2.761, 5.217, 5.179], [5.958, 5.311, 10.536], [4.858, 2.563, 1.919], [9.749, 2.562, 3.557], [9.136, 10.167, 7.334], [8.548, 0.736, 9.426], [7.601, 7.726, 3.52], [7.224, 6.189, 5.541], [0.768, 1.553, 5.124], [10.702, 5.48, 10.154], [2.8, 3.175, 6.85], [2.317, 3.569, 9.347], [2.744, 1.578, 0.443], [5.029, 0.412, 0.227], [10.531, 5.656, 1.964], [4.368, 8.225, 5.817], [5.243, 6.826, 8.034], [1.525, 9.552, 1.486], [3.524, 1.209, 8.407], [0.52, 4.358, 6.328], [10.507, 7.06, 5.117], [9.07, 7.145, 7.924], [8.364, 4.923, 0.588], [6.653, 9.374, 10.194], [1.562, 9.109, 7.1], [7.788, 4.934, 3.353], [2.972, 7.223, 3.239], [5.459, 3.154, 4.744]], "Si": [[5.636, 9.665, 0.633], [9.886, 0.189, 8.53], [9.675, 5.906, 0.597], [7.004, 6.249, 3.912], [2.006, 10.507, 2.694], [7.225, 4.366, 10.324], [5.776, 1.601, 5.214], [4.078, 1.324, 1.283], [2.095, 4.639, 6.521], [0.56, 2.156, 3.654], [8.646, 1.759, 10.707], [3.392, 2.832, 8.368], [5.048, 8.284, 7.289]]}}, "structure_relaxed_by_dft": {"cubic_cell_side_angstrom": 10.781, "positions_angstrom": {"La": [[6.006, 0.255, 8.444], [1.215, 3.406, 0.72], [8.634, 8.262, 5.786], [1.564, 7.188, 1.493], [9.833, 4.958, 4.357], [9.11, 1.21, 5.627], [3.647, 5.696, 9.607], [3.809, 4.741, 3.199], [4.643, 8.728, 3.516], [6.482, 4.319, 6.682], [0.286, 7.746, 8.675], [10.064, 3.897, 8.117], [1.968, 7.504, 5.484], [2.614, 10.023, 10.026], [2.397, 0.325, 6.336], [7.294, 7.304, 9.326], [7.131, 2.604, 2.637], [8.807, 9.489, 2.191]], "O": [[6.413, 9.707, 2.14], [3.583, 0.28, 2.518], [9.68, 7.578, 0.351], [6.965, 1.017, 4.273], [10.467, 1.548, 7.811], [2.765, 5.19, 1.069], [2.059, 5.779, 7.627], [0.097, 10.183, 9.477], [4.278, 9.379, 8.286], [0.94, 0.98, 2.622], [2.178, 9.782, 4.168], [4.602, 0.508, 5.523], [1.495, 3.445, 3.236], [9.937, 2.732, 10.476], [4.756, 3.65, 8.352], [6.568, 8.927, 7.282], [7.731, 4.459, 8.738], [2.155, 7.685, 10.079], [9.227, 9.999, 4.276], [4.358, 8.757, 0.817], [8.511, 1.017, 1.316], [7.307, 2.854, 0.017], [8.689, 3.633, 6.176], [5.524, 6.457, 3.332], [6.626, 1.718, 6.733], [2.977, 5.153, 5.301], [5.864, 5.263, 10.458], [4.786, 2.618, 1.928], [9.783, 2.574, 3.577], [9.15, 10.149, 7.366], [8.495, 0.824, 9.417], [7.998, 7.521, 3.297], [7.319, 6.171, 5.344], [0.776, 1.519, 5.148], [10.742, 5.445, 10.028], [2.621, 3.072, 6.938], [2.383, 3.56, 9.447], [2.715, 1.512, 0.46], [5.09, 0.446, 0.327], [10.504, 5.482, 1.848], [4.353, 8.211, 5.848], [5.237, 6.842, 8.048], [1.569, 9.559, 1.528], [3.55, 1.201, 8.473], [0.525, 4.365, 6.126], [10.524, 7.051, 5.123], [8.986, 7.088, 7.944], [8.268, 5.354, 0.314], [6.703, 9.382, 10.286], [1.542, 9.107, 7.165], [7.623, 4.809, 3.166], [2.907, 7.126, 3.304], [5.478, 3.078, 4.778]], "Si": [[5.667, 9.682, 0.71], [9.852, 0.234, 8.547], [9.774, 5.945, 0.471], [7.073, 6.25, 3.714], [2.005, 10.528, 2.738], [7.198, 4.416, 10.263], [5.802, 1.546, 5.298], [4.051, 1.335, 1.318], [2.079, 4.573, 6.501], [0.591, 2.176, 3.694], [8.653, 1.816, 10.72], [3.376, 2.817, 8.395], [5.042, 8.296, 7.304]]}}, "run_times": ["a learned potential's quench at 7 K/ps in LAMMPS, 4 melts to a run, 4 runs (401 atoms): 3,393 to 3,987 s each on 4 vCPUs (AMD EPYC).", "a learned potential's quench of 6 small cells in LAMMPS (84 atoms): 252 s on 4 vCPUs (AMD EPYC).", "r²SCAN relaxation, 6 runs (84 atoms): 30 to 91 s each on 16 vCPUs (AMD EPYC).", "r²SCAN single point, 6 runs (84 atoms): 10 to 13 s each on 16 vCPUs (AMD EPYC).", "HSE06 single point, 6 runs (84 atoms): 21 to 32 s each on 16 vCPUs (AMD EPYC)."]}